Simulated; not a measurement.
{"series": "Reactions of Rh(cod)Cp in the gas: abstraction at C–H", "what_changes": "the other molecule", "about": "These values are gathered from the members' own records, and the series may have further members that aren't given here. A pair of members is compared in the methods that have both. The methods disagree on it if two put it in opposite orders, each by more than any stated margin, and it's otherwise too close to tell if one is within that margin. Signs are counted likewise. A percentage is null where the mean size is within the margin. Agreement between methods doesn't show that they're right.", "quantities": [{"quantity": "the reaction's enthalpy at 298 K, in kJ/mol", "methods_and_checks": ["Single points in def2-TZVPD in PySCF, on ωB97X-D3(BJ) structures (or in a few cases ωB97X-V's) that the learned potential OrbMol-v2 proposed, with harmonic thermal terms. Each is one reaction of free molecules in the gas, which was listed by rule, and the pair may react faster in another way. Against measurements on small molecules, ωB97M-V missed three of our five marks. Its reaction enthalpies are off by 7 kJ/mol on average (8%) in 27 cases with no transition metal, which passed, and by 20 (24%) in 14 with one, which missed. Its 16 rates of abstraction are off threefold on average, which passed. Its 12 other rates are off twentyfold, and their changes between like cases by 106%, which missed. The worst are its only two of transition metals: Ti(NMe2)4 with NH3 is ten million times too slow, for no known reason, and Fe(CO)4 with H2, which changes spin, 20,000 times too fast. Its 20 activation energies are off by 7 kJ/mol (42%), which missed. In that order CCSD(T), which lacks that Ti case, is off by 6%, 16%, elevenfold, eightfold and 21%. Four more cases have no calculated rate. Nearly all the rates are of silanes and germanes, and none is of Mo, W, Ru, Rh or Ir, nor of an exchange between centres, a silylation, an addition to an oxo or a transfer of O."], "members": [{"member": "Rh(cod)Cp + Br → Rh(cyclo[CH2CH2CHCHCH2CHCHCH])Cp + HBr (cod is 1,5-cyclooctadiene, C8H12) (Cp is cyclopentadienyl, C5H5)", "ωB97M-V": 12.9, "PW6B95-D3(BJ)": -1.7, "PBE0-D3(BJ)": 0.1, "r²SCAN-D4": -13.1}, {"member": "Rh(cod)Cp + CH3 → Rh(cyclo[CH2CH2CHCHCH2CHCHCH])Cp + CH4 (cod is 1,5-cyclooctadiene, C8H12) (Cp is cyclopentadienyl, C5H5)", "ωB97M-V": -67.6, "PW6B95-D3(BJ)": -79.3, "PBE0-D3(BJ)": -68.7, "r²SCAN-D4": -68.0}, {"member": "Rh(cod)Cp + F → Rh(cyclo[CH2CH2CHCHCH2CHCHCH])Cp + HF (cod is 1,5-cyclooctadiene, C8H12) (Cp is cyclopentadienyl, C5H5)", "note": "Its own record has doubts.", "ωB97M-V": -189.5, "PW6B95-D3(BJ)": -198.5, "PBE0-D3(BJ)": -191.2, "r²SCAN-D4": -203.4}, {"member": "Rh(cod)Cp + H → Rh(cyclo[CH2CH2CHCHCH2CHCHCH])Cp + H2 (cod is 1,5-cyclooctadiene, C8H12) (Cp is cyclopentadienyl, C5H5)", "ωB97M-V": -60.0, "PW6B95-D3(BJ)": -71.1, "PBE0-D3(BJ)": -57.6, "r²SCAN-D4": -76.9}, {"member": "Rh(cod)Cp + OH → Rh(cyclo[CH2CH2CHCHCH2CHCHCH])Cp + H2O (cod is 1,5-cyclooctadiene, C8H12) (Cp is cyclopentadienyl, C5H5)", "ωB97M-V": -118.5, "PW6B95-D3(BJ)": -126.5, "PBE0-D3(BJ)": -120.4, "r²SCAN-D4": -126.5}], "agreement": {"margin": 4.0, "all methods": {"on_each_member's_sign": {"agree": 4, "disagree": 1}, "on_each_pair's_order": {"agree": 9, "disagree": 1}}, "PW6B95-D3(BJ) against ωB97M-V": {"on_each_member's_sign": {"agree": 4, "disagree": 0, "too_close_to_tell": 1}, "on_each_pair's_order": {"agree": 10, "disagree": 0}, "mean_difference": -10.9, "mean_absolute_difference_as_percent_of_the_mean_size": 12.1, "mean_absolute_difference_in_changes_between_members_as_percent_of_their_mean_size": 3.4}, "PBE0-D3(BJ) against ωB97M-V": {"on_each_member's_sign": {"agree": 4, "disagree": 0, "too_close_to_tell": 1}, "on_each_pair's_order": {"agree": 10, "disagree": 0}, "mean_difference": -3.02, "mean_absolute_difference_as_percent_of_the_mean_size": 4.4, "mean_absolute_difference_in_changes_between_members_as_percent_of_their_mean_size": 6.7}, "r²SCAN-D4 against ωB97M-V": {"on_each_member's_sign": {"agree": 4, "disagree": 1}, "on_each_pair's_order": {"agree": 9, "disagree": 1}, "mean_difference": -13.0, "mean_absolute_difference_as_percent_of_the_mean_size": 14.5, "mean_absolute_difference_in_changes_between_members_as_percent_of_their_mean_size": 13.0}}}, {"quantity": "the enthalpy of the fastest path's highest saddle over the free reactants at 298 K, in kJ/mol", "methods_and_checks": ["Single points in def2-TZVPD in PySCF, on ωB97X-D3(BJ) structures (or in a few cases ωB97X-V's) that the learned potential OrbMol-v2 proposed, with harmonic thermal terms. Each is one reaction of free molecules in the gas, which was listed by rule, and the pair may react faster in another way. Against measurements on small molecules, ωB97M-V missed three of our five marks. Its reaction enthalpies are off by 7 kJ/mol on average (8%) in 27 cases with no transition metal, which passed, and by 20 (24%) in 14 with one, which missed. Its 16 rates of abstraction are off threefold on average, which passed. Its 12 other rates are off twentyfold, and their changes between like cases by 106%, which missed. The worst are its only two of transition metals: Ti(NMe2)4 with NH3 is ten million times too slow, for no known reason, and Fe(CO)4 with H2, which changes spin, 20,000 times too fast. Its 20 activation energies are off by 7 kJ/mol (42%), which missed. In that order CCSD(T), which lacks that Ti case, is off by 6%, 16%, elevenfold, eightfold and 21%. Four more cases have no calculated rate. Nearly all the rates are of silanes and germanes, and none is of Mo, W, Ru, Rh or Ir, nor of an exchange between centres, a silylation, an addition to an oxo or a transfer of O."], "members": [{"member": "Rh(cod)Cp + CH3 → Rh(cyclo[CH2CH2CHCHCH2CHCHCH])Cp + CH4 (cod is 1,5-cyclooctadiene, C8H12) (Cp is cyclopentadienyl, C5H5)", "ωB97M-V": 34.9, "PW6B95-D3(BJ)": 22.4, "PBE0-D3(BJ)": 17.9, "r²SCAN-D4": 15.5}, {"member": "Rh(cod)Cp + F → Rh(cyclo[CH2CH2CHCHCH2CHCHCH])Cp + HF (cod is 1,5-cyclooctadiene, C8H12) (Cp is cyclopentadienyl, C5H5)", "note": "Its own record has doubts.", "ωB97M-V": -135.2, "PW6B95-D3(BJ)": -142.9, "PBE0-D3(BJ)": -134.4, "r²SCAN-D4": -159.6}, {"member": "Rh(cod)Cp + H → Rh(cyclo[CH2CH2CHCHCH2CHCHCH])Cp + H2 (cod is 1,5-cyclooctadiene, C8H12) (Cp is cyclopentadienyl, C5H5)", "ωB97M-V": 14.8, "PW6B95-D3(BJ)": 3.0, "PBE0-D3(BJ)": -0.8, "r²SCAN-D4": -18.8}, {"member": "Rh(cod)Cp + OH → Rh(cyclo[CH2CH2CHCHCH2CHCHCH])Cp + H2O (cod is 1,5-cyclooctadiene, C8H12) (Cp is cyclopentadienyl, C5H5)", "ωB97M-V": -2.5, "PW6B95-D3(BJ)": -6.9, "PBE0-D3(BJ)": -1.5, "r²SCAN-D4": -22.6}], "agreement": {"margin": 4.0, "all methods": {"on_each_member's_sign": {"agree": 2, "disagree": 1, "too_close_to_tell": 1}, "on_each_pair's_order": {"agree": 5, "disagree": 0, "too_close_to_tell": 1}}, "PW6B95-D3(BJ) against ωB97M-V": {"on_each_member's_sign": {"agree": 2, "disagree": 0, "too_close_to_tell": 2}, "on_each_pair's_order": {"agree": 6, "disagree": 0}, "mean_difference": -9.1, "mean_absolute_difference_as_percent_of_the_mean_size": 19.4, "mean_absolute_difference_in_changes_between_members_as_percent_of_their_mean_size": 5.4}, "PBE0-D3(BJ) against ωB97M-V": {"on_each_member's_sign": {"agree": 2, "disagree": 0, "too_close_to_tell": 2}, "on_each_pair's_order": {"agree": 5, "disagree": 0, "too_close_to_tell": 1}, "mean_difference": -7.7, "mean_absolute_difference_as_percent_of_the_mean_size": 18.4, "mean_absolute_difference_in_changes_between_members_as_percent_of_their_mean_size": 13.3}, "r²SCAN-D4 against ωB97M-V": {"on_each_member's_sign": {"agree": 2, "disagree": 1, "too_close_to_tell": 1}, "on_each_pair's_order": {"agree": 5, "disagree": 0, "too_close_to_tell": 1}, "mean_difference": -24.4, "mean_absolute_difference_as_percent_of_the_mean_size": 52.0, "mean_absolute_difference_in_changes_between_members_as_percent_of_their_mean_size": 8.9}}}]}